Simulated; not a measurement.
{"series": "Adsorption of the hydrides of C, N, O and F on GaN(10-10), with one OH on each top Ga and one H on each top N", "what_changes": "the element", "about": "These values are gathered from the members' own records, and the series may have further members that aren't given here. A pair of members is compared in the methods that have both. The methods disagree on it if two put it in opposite orders, each by more than any stated margin, and it's otherwise too close to tell if one is within that margin. Signs are counted likewise. A percentage is null where the mean size is within the margin. Agreement between methods doesn't show that they're right.", "quantities": [{"quantity": "adsorption energy, in eV", "methods_and_checks": ["Plane-wave PAW DFT, with one adsorbate in a periodic slab's cell. A learned potential proposed the poses, r²SCAN+rVV10 relaxed the best, and the other functionals took its lowest structure, which they relaxed again on metals and left as it was elsewhere, so another form may be lower in them. Each value is for the lowest structure found in which the adsorbate stays whole, counted from the clean slab and the free adsorbate, and is negative for binding. A member that reacted in every start, or in effect in its lowest structure, is missing. Reactions weren't searched for and no barrier was calculated, so a member with no remark on a lower product may be only metastable too. Members can also differ in their cell, as each one's coverage shows, and unlike surfaces in their slab's thickness and in how fully they're ended."], "members": [{"member": "CH4", "note": "1.0 per nm²; no bond to the surface; its class is unchecked against measurements", "r²SCAN+rVV10": -0.2, "rev-vdW-DF2": -0.15, "RPBE-D3": -0.2, "HSE06-D3": -0.2, "ωB97M-V": -0.2}, {"member": "NH3", "note": "1.0 per nm²; hydrogen-bonded; its class is unchecked against measurements", "r²SCAN+rVV10": -0.54, "rev-vdW-DF2": -0.51, "RPBE-D3": -0.49, "HSE06-D3": -0.53, "ωB97M-V": -0.49}, {"member": "H2O", "note": "1.0 per nm²; hydrogen-bonded; its class is unchecked against measurements", "r²SCAN+rVV10": -0.68, "rev-vdW-DF2": -0.61, "RPBE-D3": -0.53, "HSE06-D3": -0.62, "ωB97M-V": -0.63}, {"member": "HF", "note": "1.0 per nm²; hydrogen-bonded; its class is unchecked against measurements", "r²SCAN+rVV10": -0.86, "rev-vdW-DF2": -0.76, "RPBE-D3": -0.64, "HSE06-D3": -0.77, "ωB97M-V": -0.73}], "agreement": {"margin": 0.05, "all methods": {"on_each_member's_sign": {"agree": 4, "disagree": 0}, "on_each_pair's_order": {"agree": 5, "disagree": 0, "too_close_to_tell": 1}}, "rev-vdW-DF2 against r²SCAN+rVV10": {"on_each_member's_sign": {"agree": 4, "disagree": 0}, "on_each_pair's_order": {"agree": 6, "disagree": 0}, "mean_difference": 0.0625, "mean_absolute_difference_as_percent_of_the_mean_size": 11.0, "mean_absolute_difference_in_changes_between_members_as_percent_of_their_mean_size": 10.8}, "RPBE-D3 against r²SCAN+rVV10": {"on_each_member's_sign": {"agree": 4, "disagree": 0}, "on_each_pair's_order": {"agree": 5, "disagree": 0, "too_close_to_tell": 1}, "mean_difference": 0.105, "mean_absolute_difference_as_percent_of_the_mean_size": 18.4, "mean_absolute_difference_in_changes_between_members_as_percent_of_their_mean_size": 35.8}, "HSE06-D3 against r²SCAN+rVV10": {"on_each_member's_sign": {"agree": 4, "disagree": 0}, "on_each_pair's_order": {"agree": 6, "disagree": 0}, "mean_difference": 0.04, "mean_absolute_difference_as_percent_of_the_mean_size": 7.0, "mean_absolute_difference_in_changes_between_members_as_percent_of_their_mean_size": 15.1}, "ωB97M-V against r²SCAN+rVV10": {"on_each_member's_sign": {"agree": 4, "disagree": 0}, "on_each_pair's_order": {"agree": 6, "disagree": 0}, "mean_difference": 0.0575, "mean_absolute_difference_as_percent_of_the_mean_size": 10.1, "mean_absolute_difference_in_changes_between_members_as_percent_of_their_mean_size": 18.4}}}]}